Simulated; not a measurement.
{"material": "Fm-3m LaH₂(111) on Fm-3m BaSe(100)", "family": "metals on semiconductors and insulators", "design": {"substrate": "BaSe", "film": "LaH2", "fit": 1}, "method": "One abrupt interface between two stoichiometric slabs in vacuum, at 0 K, with the film strained to the substrate. Indices are on the axes of each space group's standard setting. Each crystal was relaxed beforehand in r²SCAN+rVV10 in VASP. The learned potential PET-MAD ranked its faces and endings, and with D3 chose the arrangement, and but for magnetic metals and some other magnets set the film's thinning and inner displacements and each slab's far face, which DFT holds as they are. r²SCAN+rVV10 in our DFT code (PAW, 480 eV, dipole correction) relaxed up to 6 Å on each side of the interface, and the same atoms of each slab alone, for up to three pairs of endings. The values are those of the pair with the highest work of separation less the cost of its two cuts, which is the potential's less what the bare slabs gain in DFT. Band edges are those of the unstrained bulk crystals in HSE06, plus any spin–orbit shift from r²SCAN in VASP, lined up by the atoms' potentials in each slab's middle, and followed to the interface along any field there.", "check_against_measurements": {"summary": "The barriers were compared with published measurements on 249 pairs, whatever face was measured and with a pair's two barriers related by its measured gap, and were 0.45 eV off for electrons and 0.53 for holes (root mean square), with the largest misses on wide gaps. Their differences between two substrates under one metal beat predicting none, though for electrons only narrowly without the gaps of over 5 eV, but those between two metals on one substrate didn't: they were 0.44 eV off against 0.38, though 70% of those measured at 0.2 eV or more had the right sign. The works were compared with those of 62 pairs, mostly from liquid drops on ceramics or glass and then raised by 28% (the median by which the solid metals' calculated surface energies exceed their liquids' measured surface tensions), and were 0.76 J/m² too high on average, most of all on nitrides, SiC and diamond, and their differences were worse than predicting none (1.04 against 0.54 J/m²). The dipole is unchecked. Where two metals' barriers were calculated to differ by 0.65 eV or more, the measured difference was typically a third of that, so a ranking of metals is the calculation's, and may not hold in real contacts. The 25 electron barriers that were calculated at 0.6 eV or less, with 1.5 eV or more for holes, were 0.5 eV too low on average. About a fifth of the library was added after this comparison: most of its magnets, ordered alloys and semimetals, every crystal of over 24 atoms, and those with Pr, Nd or a noble gas. Eleven electron barriers with those metals, seven of them Cr's, were then 0.77 eV off, or 0.43 without Cr on BN, which was 2.2 eV too low. Three more were stopped unfinished.", "properties": {"electron barrier": {"bar": "missed, with an error in a change of substrate of 0.63 eV, against a bar of 0.40 and 1.31 for predicting no change", "least_change_taken_as_resolved": "0.65 eV"}, "hole barrier": {"bar": "missed, with an error in a change of substrate of 0.80 eV, against a bar of 0.40 and 1.71 for predicting no change", "least_change_taken_as_resolved": "0.8 eV"}}, "failed": {"a barrier's change between two metals on one substrate": "an error of 0.44 eV, against a bar of 0.40 and 0.38 for predicting no change", "work of separation": "an error in a change of 1.04 J/m², against a bar of 0.45 and 0.54 for predicting no change"}}, "known_limit": "Against measurements of liquid metals on crystals with a gap, this method's works of separation did worse than predicting no change. They are those of ideal, clean faces, and can be many times the measured ones, above all on diamond, SiC and nitrides. Our DFT code often warns that a k-mesh, which is shifted off Γ, lacks the crystal's symmetry. For 107 bulk crystals with that warning, the HSE06 gaps were within 0.1 eV of VASP's. Its effect on the slabs is untested.", "warnings": ["Nothing tests how far the two crystals would react in time, or whether this interface could be grown. Other faces, endings or oxygen contents can give very different values."], "caution": "Some of these results are doubtful; see the notes after them.", "substrate": {"formula": "BaSe", "space_group": "Fm-3m", "lattice_lengths_A": [6.609, 6.609, 6.609], "face": "(100)", "cells_in_the_ending": 1, "outer_planes_before_relaxing": "BaSe, BaSe at 3.3 Å", "on_the_relaxed_bare_face": "each element's outermost atom lies at a depth of 0.0 Å for Se and 0.0 Å for Ba", "hse06_gap_eV": 2.67, "r2scan_rvv10_gap_without_spin_orbit_coupling_eV": 2.31, "spin_orbit_coupling_included": true, "bare_ionisation_energy_eV": 4.77, "bare_electron_affinity_eV": 2.1}, "film": {"formula": "LaH2", "space_group": "Fm-3m", "lattice_lengths_A": [5.651, 5.651, 5.651], "face": "(111)", "cells_in_the_ending": 1, "outer_planes_before_relaxing": "H, La at 0.8 Å, H at 1.6 Å", "on_the_relaxed_bare_face": "each element's outermost atom lies at a depth of 0.0 Å for H and 1.0 Å for La", "note": "The lattice lengths are the unstrained crystal's, and the bare levels the strained film's.", "bare_work_function_eV": 2.73}, "fit": "5 cells of LaH₂(111) on 3 of BaSe(100), with [1-21] along [001], in 65.5 Å² and 96 atoms; the film is strained by −0.8% and −4.5% in the plane and +1.2% along its normal", "values": {"electron_barrier_eV": 0.01, "hole_barrier_eV": 2.66, "work_of_separation_J_per_m2": 0.59, "shortest_distance_across_A": 2.63, "interface_dipole_eV": 0.63}, "standard_errors": {"electron_barrier_eV": 0.2, "hole_barrier_eV": 0.2, "interface_dipole_eV": 0.2}, "definitions": {"electron_barrier_eV": "The substrate's conduction edge less the Fermi level.", "hole_barrier_eV": "The Fermi level less the substrate's valence edge.", "work_of_separation_J_per_m2": "The energy to part the interface into two relaxed slabs, with the film still strained.", "shortest_distance_across_A": "The shortest distance between an atom of the substrate and one of the film.", "interface_dipole_eV": "How far joining raises the film's levels against the substrate's, from where a common vacuum level puts them.", "standard_errors": "Rough allowances for tied endings, a field in a slab, charge in r²SCAN's bands or a semimetal's gap on the k-mesh. They aren't statistical, and leave out the method's own error."}, "search": ["the learned potential PET-MAD, with D3's dispersion, relaxed 32 placings, and has a work of separation of 0.74 J/m² for this one", "BaSe ends, before relaxing and in one cell of its face, in BaSe, BaSe at 3.3 Å", "LaH₂ ends, before relaxing and in one cell of its face, in H, La at 0.8 Å, H at 1.6 Å"], "other_endings": [], "bonding": "shortest distance across 2.63 Å (H–Ba, the film's atom first); contacts within 1.17 times their covalent radii and 0.7 Å of both atoms' shortest: H–Ba 3.1 per nm² at 2.63 Å, La–Se 7.6 per nm² at 3.27–3.47 Å", "structure": {"cell_A": [[4.673, 4.673, 0.0], [-9.347, 4.673, 0.0], [0.0, 0.0, 44.8]], "symbols": "Ba Se Ba Se Ba Se Ba Se Ba Se Ba Se Ba Se Ba Se Ba Se Ba Se Ba Se Ba Se Ba Se Ba Se Ba Se Ba Se Ba Se Ba Se H La H H La H H La H H La H H La H H La H H La H H La H H La H H La H H La H H La H H La H H La H H La H H La H H La H H La H H La H H La H", "substrate_atoms": 36, "positions_from_the_learned_potential_A": [[-2.33, 7.01, 7.09], [-4.67, 4.68, 7.07], [-4.67, 4.68, 10.32], [-2.34, 7.02, 10.33], [-2.34, 7.01, 13.64], [-4.67, 4.67, 13.64], [-4.67, 4.67, 16.95], [-2.34, 7.01, 16.95], [-2.34, 6.99, 20.21], [-4.71, 4.68, 20.25], [-4.66, 4.61, 23.43], [-2.33, 6.9, 23.56], [2.34, 2.34, 7.09], [0.0, 0.01, 7.07], [0.0, 0.01, 10.32], [2.34, 2.34, 10.33], [2.34, 2.34, 13.64], [0.0, 0.0, 13.64], [0.0, 0.0, 16.95], [-7.01, 7.01, 16.95], [-7.0, 7.0, 20.13], [-9.33, 4.67, 20.44], [-9.28, 4.71, 23.7], [-6.97, 7.01, 24.62], [-2.33, 2.34, 7.09], [0.0, 4.68, 7.07], [0.0, 4.68, 10.32], [-2.34, 2.34, 10.33], [-2.34, 2.34, 13.64], [0.0, 4.67, 13.64], [0.0, 4.67, 16.95], [-2.34, 2.34, 16.95], [-2.35, 2.32, 20.21], [0.03, 4.62, 20.25], [-0.03, 4.65, 23.42], [-2.42, 2.31, 23.56], [-1.76, 3.79, 37.73], [-3.34, 2.21, 36.78], [-3.99, 4.37, 35.99], [-3.35, 2.21, 34.44], [-3.99, 4.36, 33.54], [-1.84, 3.72, 32.67], [-3.99, 4.37, 31.1], [-1.85, 3.73, 30.21], [-3.41, 2.15, 29.26], [-1.85, 3.76, 27.71], [-3.34, 2.14, 26.81], [-4.16, 4.37, 26.02], [-4.57, 6.6, 37.73], [-6.14, 5.02, 36.78], [-6.79, 7.18, 35.99], [-6.15, 5.01, 34.44], [-6.8, 7.17, 33.54], [-4.64, 6.52, 32.67], [-6.79, 7.17, 31.1], [-4.6, 6.5, 30.27], [-6.21, 4.92, 29.4], [-4.59, 6.42, 27.81], [-6.29, 4.94, 27.06], [-6.97, 7.01, 28.14], [-5.5, 2.86, 37.73], [-2.41, 5.95, 36.78], [-3.05, 8.11, 35.99], [-2.42, 5.94, 34.44], [-3.06, 8.1, 33.54], [-0.9, 7.45, 32.67], [-3.06, 8.11, 31.1], [-0.89, 7.44, 30.21], [-2.47, 5.88, 29.26], [-5.53, 2.78, 27.71], [-2.48, 5.96, 26.82], [-3.35, 8.22, 26.15], [1.98, 4.73, 37.73], [0.4, 3.15, 36.78], [-0.25, 5.31, 35.99], [0.39, 3.14, 34.44], [-0.26, 5.3, 33.54], [1.9, 4.65, 32.67], [-0.25, 5.31, 31.1], [1.88, 4.69, 30.27], [0.3, 3.09, 29.4], [1.79, 4.71, 27.81], [0.32, 3.0, 27.05], [-0.26, 5.14, 26.02], [-8.3, 5.66, 37.73], [-5.21, 8.76, 36.78], [-1.18, 1.57, 35.99], [-5.22, 8.75, 34.44], [-1.19, 1.56, 33.54], [-8.38, 5.58, 32.67], [-1.19, 1.57, 31.1], [-8.36, 5.61, 30.26], [-5.28, 8.69, 29.52], [-8.51, 5.47, 27.84], [-5.4, 8.57, 27.21], [-1.08, 1.27, 26.14]], "relaxed_positions_A": [[-2.33, 7.01, 7.09], [-4.67, 4.68, 7.07], [-4.67, 4.68, 10.32], [-2.34, 7.02, 10.33], [-2.34, 7.01, 13.64], [-4.67, 4.67, 13.64], [-4.67, 4.67, 16.95], [-2.34, 7.01, 16.95], [-2.35, 6.99, 20.25], [-4.71, 4.68, 20.22], [-4.7, 4.59, 23.43], [-2.36, 6.88, 23.54], [2.34, 2.34, 7.09], [0.0, 0.01, 7.07], [0.0, 0.01, 10.32], [2.34, 2.34, 10.33], [2.34, 2.34, 13.64], [0.0, 0.0, 13.64], [0.0, 0.0, 16.95], [-7.01, 7.01, 16.95], [-7.0, 7.01, 20.17], [-9.33, 4.68, 20.4], [-9.33, 4.67, 23.73], [-7.01, 6.98, 24.57], [-2.33, 2.34, 7.09], [0.0, 4.68, 7.07], [0.0, 4.68, 10.32], [-2.34, 2.34, 10.33], [-2.34, 2.34, 13.64], [0.0, 4.67, 13.64], [0.0, 4.67, 16.95], [-2.34, 2.34, 16.95], [-2.35, 2.32, 20.25], [0.02, 4.62, 20.22], [-0.06, 4.63, 23.43], [-2.45, 2.29, 23.54], [-1.75, 3.81, 37.7], [-3.33, 2.23, 36.75], [-3.98, 4.39, 35.96], [-3.34, 2.23, 34.41], [-3.99, 4.38, 33.52], [-1.83, 3.74, 32.65], [-3.98, 4.39, 31.07], [-1.85, 3.74, 30.18], [-3.43, 2.16, 29.24], [-1.85, 3.8, 27.68], [-3.33, 2.14, 26.8], [-4.16, 4.36, 26.0], [-4.56, 6.62, 37.7], [-6.14, 5.04, 36.75], [-6.79, 7.2, 35.96], [-6.15, 5.03, 34.41], [-6.79, 7.19, 33.52], [-4.64, 6.54, 32.65], [-6.79, 7.2, 31.07], [-4.59, 6.53, 30.26], [-6.2, 4.94, 29.37], [-4.59, 6.42, 27.79], [-6.29, 4.94, 27.04], [-6.96, 7.02, 28.16], [-5.49, 2.88, 37.7], [-2.4, 5.97, 36.75], [-3.05, 8.13, 35.96], [-2.41, 5.96, 34.41], [-3.05, 8.12, 33.52], [-0.9, 7.48, 32.65], [-3.05, 8.13, 31.07], [-0.9, 7.45, 30.18], [-2.47, 5.88, 29.24], [-5.51, 2.78, 27.68], [-2.5, 5.98, 26.81], [-3.36, 8.27, 26.1], [1.98, 4.75, 37.7], [0.41, 3.17, 36.75], [-0.24, 5.33, 35.96], [0.4, 3.16, 34.41], [-0.25, 5.32, 33.52], [1.91, 4.67, 32.65], [-0.24, 5.33, 31.07], [1.89, 4.72, 30.25], [0.31, 3.1, 29.37], [1.79, 4.72, 27.79], [0.31, 3.02, 27.04], [-0.27, 5.16, 26.0], [-8.3, 5.68, 37.7], [-5.2, 8.78, 36.75], [-1.18, 1.59, 35.96], [-5.21, 8.77, 34.41], [-1.18, 1.58, 33.52], [-8.38, 5.61, 32.65], [-1.18, 1.59, 31.07], [-8.37, 5.62, 30.26], [-5.29, 8.69, 29.48], [-8.49, 5.49, 27.8], [-5.4, 8.58, 27.2], [-1.04, 1.27, 26.09]], "largest_force_eV_per_A": 0.023}, "notes_on_the_results": {"warnings": ["The Fermi level has reached r²SCAN's own conduction band, whose carriers hold it back, so the barriers are less sure. The edges are read just behind the relaxed atoms.", "The joined cell has rearranged, moving an atom of H in LaH₂ by 2.1 Å, and another search could end elsewhere."]}, "run_times": ["structure search with the learned potential PET-MAD and D3 (96 atoms): 137 s on 16 vCPUs (AMD EPYC).", "r²SCAN+rVV10 potentials and edges of a bulk crystal in our DFT code (2 atoms): 7 s on 16 vCPUs (Intel Xeon).", "HSE06 band edges of a bulk crystal in our DFT code (2 atoms): 6 s on 16 vCPUs (AMD EPYC).", "r²SCAN+rVV10 relaxation of a slab in our DFT code, 3 runs (36 to 96 atoms): 36 to 160 s each on 16 vCPUs (AMD EPYC, Intel Xeon).", "r²SCAN+rVV10 single point of a slab in our DFT code, 3 runs (36 to 96 atoms): 26 to 198 s each on 16 vCPUs (AMD EPYC)."]}